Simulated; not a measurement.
{"formula": "Cs2H2As2O7", "space_group": "C2/c", "property": "effective masses", "method": {"name": "r²SCAN without spin–orbit coupling or phonons, as the bare bands' conductivity masses, averaged over each edge's carriers at 300 K", "program": "The DFT code and BoltzTraP2 26.3.1", "known_error": "We have no test on bands as narrow as its holes', whose masses depend strongly on the functional, and whose real carriers often hop as small polarons, while in our tests the electrons' masses of 12 semiconductors were 8% off HSE06's."}, "notes": ["A carrier's mass is the harmonic mean over directions.", "The distance to the next band is the least at one k-point, among the states within 0.1 eV of the edge.", "A density-of-states mass gives the effective density of states at 300 K, and can lie under the conductivity mass where a band isn't parabolic.", "The remaining notes are on the crystal's structure and ground state.", "The gap in r²SCAN is typically 20 to 30% too narrow, by our tests."], "values": {"electron_mass_mₑ": 0.55, "electron_masses_by_direction_mₑ": {"at 16° from the normal to the bc plane": 0.52, "along b": 0.55, "at 16° from c": 0.59}, "electron_density_of_states_mass_mₑ": 0.54, "effective_density_of_conduction_states_at_300_K_per_cm3": 9.9e+18, "conduction_bottom_at": "Γ", "distance_to_the_next_conduction_band_eV": 0.69, "hole_mass_mₑ": 8.7, "hole_masses_by_direction_mₑ": {"at 6° from [10−1]": 4.0, "along b": 16, "at 15° from [101]": 36}, "hole_density_of_states_mass_mₑ": 7.7, "effective_density_of_valence_states_at_300_K_per_cm3": 5.3e+20, "valence_top_at": "Γ", "distance_to_the_next_valence_band_eV": 0.0}, "structure": {"cell": {"a": 8.193, "b": 9.238, "c": 11.835, "beta": 90.73}, "sites": [["Cs", "8f", 0.007, 0.2287, 0.021], ["H", "8f", 0.1775, 0.1991, 0.7365], ["As", "8f", 0.1907, 0.4875, 0.7364], ["O", "4e", 0, 0.4215, 0.25], ["O", "8f", 0.1858, 0.3357, 0.811], ["O", "8f", 0.1862, 0.107, 0.6893], ["O", "8f", 0.232, 0.4804, 0.6009]], "relaxed_in": "r²SCAN", "starting_structure": "a guess, made by putting other elements into another crystal's structure, and relaxing or resizing it with learned potentials"}, "ground_state": {"method": "r²SCAN", "program": "dft", "energy_above_hull_meV_per_atom": 0, "magnetic_order": "none"}, "run_times": {"this_property": ["r²SCAN single point with band energies, 5 runs (26 atoms, 24 k-points): from 22 s (bands at 39 k-points) to 67 s (bands at 197 k-points) on 16 vCPUs (Intel Xeon), summing to 3.8 min.", "BoltzTraP2, band interpolation and Boltzmann transport (26 atoms, 10 bands, 411 irreducible k-points): 5 s on 4 vCPUs (AMD EPYC).", "Together these used 61 vCPU-minutes."]}}